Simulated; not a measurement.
{"formula": "GeVS2", "space_group": "P6_3/mmc", "property": "Bader charges", "method": {"name": "r²SCAN, with Bader's analysis of the density", "program": "our DFT code", "known_error": "In our tests on over 100 crystals, our DFT code's and VASP's mean charges of an element differed by 0.01 e in the median, and by about 0.3 e at most, in perchlorates, where our DFT code's match a calculation with all the electrons."}, "notes": ["A Bader charge is not an oxidation state: in a salt it's usually smaller, and in an alloy it also counts how the atoms share the space.", "Our own script averages the atoms' charges, and gives any maximum of the density on a bond between two like atoms of a non-metal or metalloid to those atoms.", "Electrons between the atoms, as in an electride, count as an atom's unless the density has a maximum there."], "structure": {"cell": {"a": 3.145, "c": 16.346}, "sites": [["Ge", "2a", 0, 0, 0], ["V", "2c", "1/3", "2/3", 0.25], ["S", "4e", 0, 0, 0.1608]], "relaxed_in": "r²SCAN", "starting_structure": "a guess, made by putting other elements into a structure that a learned potential had relaxed, and scaling its cell"}, "values": {"mean_charges_e": {"Ge": 0.34, "V": 1.42, "S": -0.88}, "mean_basin_volumes_Å3": {"Ge": 21.8, "V": 8.9, "S": 19.7}}, "ground_state": {"method": "r²SCAN", "program": "our DFT code", "energy_above_hull_meV_per_atom": 176, "magnetic_order": "none"}, "run_times": {"this_property": ["Our DFT code, r²SCAN single point with Bader charges (8 atoms, 768 k-points): 12 s on 4 vCPUs (AMD EPYC)."]}}